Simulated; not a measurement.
{"formula": "RaBOF3", "space_group": "P2_1/c", "property": "orbital make-up of the electronic states", "method": {"name": "r²SCAN, with Löwdin's projections of the states", "program": "our DFT code", "known_error": "In our tests on 61 crystals, our DFT code and VASP agreed within 0.05 eV on a centre and 1 point on a share nine times in ten, but another choice of orbitals often changes a share by 10 to 60% of itself, and typically moves a centre by 0.1 eV, or by 0.3 for an early metal's d and 0.7 for a metal's p."}, "notes": ["Our DFT code projects the states on free atoms' orbitals, made orthogonal by Löwdin's method, and our own script averages over energy, so counts and shares are approximate.", "A shell's centre is the mean energy of the middle 80% of its filled states, over all its element's atoms, and its marks are the means around their 10% and 90% points. Its count includes its share of the bonds, so a formally empty shell has one too.", "What a shell has below the lowest energy that is counted, as in the 2s bands of N, O and F, is left out, so its count can be short.", "Energies are from the valence-band top, and states are counted down to −12 eV. A shell may have gaps between its marks, so its centre is a mean and needn't be a level. Weight in a distant band can pull a mark far out, and the centre too.", "The shares of the highest filled and the lowest empty state are means over any states that are degenerate with them. Those within 0.3 eV can differ, since a flatter band nearby can outweigh that state.", "The empty d shell of Ra is projected on for the shares, and not for the counts.", "The d shell of Ra is wide enough to take in part of the neighbours' states, so its weight in the filled states can be too high.", "The values leave out spin–orbit coupling.", "The remaining notes are on the crystal's structure and ground state.", "Nearly all the compounds of Ra from which the hull is built are copies of like elements' compounds, so a missing competing phase is likelier than usual.", "The gap of a halide in r²SCAN is typically 25 to 35% too narrow, by our tests."], "caution": "Some of these results are doubtful; see the notes after them.", "structure": {"cell": {"a": 4.712, "b": 15.592, "c": 4.508, "beta": 92.32}, "sites": [["Ra", "4e", 0.2367, 0.0952, 0.2574], ["B", "4e", 0.2843, 0.7115, 0.6942], ["O", "4e", 0.206, 0.7208, 0.3859], ["F", "4e", 0.1707, 0.6298, 0.786], ["F", "4e", 0.2598, 0.5032, 0.2585], ["F", "4e", 0.4064, 0.1986, 0.7705]], "relaxed_in": "r²SCAN", "starting_structure": "a guess, made by putting other elements into another crystal's structure, with its cell estimated from like compounds, by learned potentials and a fit to DFT's volumes"}, "values": {"filled_shells": {"B 2p": {"electrons_per_atom": 0.9, "centre_eV": -5.26, "lower_mark_eV": -7.1, "upper_mark_eV": -2.4}, "O 2p": {"electrons_per_atom": 5.0, "centre_eV": -2.1, "lower_mark_eV": -6.9, "upper_mark_eV": -0.2}, "F 2p": {"electrons_per_atom": 5.7, "centre_eV": -2.57, "lower_mark_eV": -5.9, "upper_mark_eV": -0.9}}, "shares_within_0.3_eV_of_the_valence_band_top_percent": {"O 2p": 79, "F 2p": 16, "B 2p": 1, "Ra 6d": 1, "the rest": 3}, "shares_within_0.3_eV_of_the_conduction_band_bottom_percent": {"Ra 6d": 2, "F 2p": 1, "B 2p": 1, "O 2p": 1, "the rest": 96}, "shares_of_the_highest_filled_state_percent": {"O 2p": 81, "F 2p": 15, "B 2p": 1, "the rest": 2}, "shares_of_the_lowest_empty_state_percent": {"Ra 6d": 1, "the rest": 98}}, "ground_state": {"method": "r²SCAN", "program": "our DFT code", "energy_above_hull_meV_per_atom": 0, "magnetic_order": "none"}, "notes_on_the_results": {"notes": ["The rest of the states lies in shells that aren't named, such as most elements' outer s, or in no orbital, as between the atoms. At the conduction-band bottom it is so large that the named shells are a poor description. Most metals' empty p shells aren't projected on, so their neighbours' counts and shares take in part of that weight."]}, "run_times": {"this_property": ["Our DFT code, r²SCAN single point with density of states, 2 runs (24 atoms, 108 k-points, 576-point k-mesh for the density of states): 2.0 to 2.4 min each on 16 vCPUs (Intel Xeon).", "Of these, the runs added for the analysis of the shells (methods run: r²SCAN) used 31 vCPU-minutes.", "Of these, the runs added for the analysis of the band edges (methods run: r²SCAN) used 38 vCPU-minutes.", "A calculation may also rest on runs that weren't added for it."]}}